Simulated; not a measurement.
{"formula": "RuPd7", "space_group": "Fm-3m", "property": "altermagnetism and spin splitting", "method": {"name": "r²SCAN", "program": "dft", "known_error": "Its classing of a given order agreed with a second analysis for all 137 antiferromagnets in our tests, so it is as sure as the calculated order and structure."}, "notes": ["The remaining notes are on the crystal's structure and ground state.", "r²SCAN can give a metal moments that are too large, or that the real one lacks, and can choose the wrong order."], "caution": "The crystal's structure or ground state is in some doubt; see the notes after the results.", "structure": {"cell": {"a": 7.812}, "sites": [["Ru", "4a", 0, 0, 0], ["Pd", "4b", 0.5, 0.5, 0.5], ["Pd", "24d", 0, 0.25, 0.25]], "relaxed_in": "r²SCAN", "starting_structure": "a guess, made by putting other elements into a known structure and scaling its cell"}, "values": {"is_altermagnet": false, "largest_spin_moment_within_a_sphere_μB": 2.19}, "ground_state": {"method": "r²SCAN", "program": "dft", "energy_above_hull_meV_per_atom": 89, "magnetic_order": "antiferromagnetic", "kind_of_order_is_decided_in_this_method": false}, "notes_on_the_results": {"notes": ["In the calculated order, spins are opposed in 2/3 of the Ru–Ru pairs at 5.52 Å and in none at 7.81 Å. The real crystal's pattern can be another.", "It isn't an altermagnet, since a translation takes one spin's atoms to the other's, which makes the two spins' bands the same at every k-point. None of the orders that were searched is one.", "The remaining notes are on the crystal's structure and ground state.", "The magnetic order is undecided, since the lowest states are too close to rank with confidence.", "In its magnetic order, a distortion strains the crystal by up to 0.5%, which is averaged out in the structure that is given.", "The ground state leaves out spin–orbit coupling, which is strong on Ru, and can change or remove the moments, and with them the order and any gap."]}}